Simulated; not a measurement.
{"material": "P-3m1 Cs₂PtC₂(11-20) on Pnna GeAsSe(001)", "family": "junctions of semiconductors and insulators", "design": {"substrate": "GeAsSe", "film": "Cs2PtC2", "fit": 1}, "method": "One abrupt interface between two stoichiometric slabs in vacuum, at 0 K, with the film strained to the substrate. Indices are on the axes of each space group's standard setting. Each crystal was relaxed beforehand in r²SCAN+rVV10 in VASP. The learned potential PET-MAD ranked its faces and endings, and with D3 chose the arrangement, and but for magnetic metals and some other magnets set the film's thinning and inner displacements and each slab's far face, which DFT holds as they are. r²SCAN+rVV10 in our DFT code (PAW, 480 eV, dipole correction) relaxed up to 6 Å on each side of the interface, and the same atoms of each slab alone, for up to three pairs of endings. The values are those of the pair with the highest work of separation less the cost of its two cuts, which is the potential's less what the bare slabs gain in DFT. Band edges are those of the unstrained bulk crystals in HSE06, plus any spin–orbit shift from r²SCAN in VASP, lined up by the atoms' potentials in each slab's middle, and followed to the interface along any field there.", "check_against_measurements": {"summary": "The valence offsets were compared with published measurements on 103 pairs, whatever face was measured, and the conduction offsets on 40, many of them derived from measured gaps. They were 0.91 and 0.93 eV off (root mean square). Half of the valence offsets were within 0.38 eV, but 19 missed by over 1 eV, and the worst by 3.9 eV. Sorted afterwards, those with a face that is said to be made neutral by a partly filled plane, or with a warning of a field, did no better than predicting no change, and those with a gap of over 6 eV were about 1.2 eV off. The work and the dipole are unchecked. About a fifth of the library was added after this comparison: most of its magnets, ordered alloys and semimetals, every crystal of over 24 atoms, and those with Pr, Nd or a noble gas.", "properties": {"valence offset": {"bar": "missed, with a mean error in a change of 0.92 eV, against a bar of 0.35 and 1.76 for predicting no change", "least_change_taken_as_resolved": "0.95 eV"}, "conduction offset": {"bar": "missed, with a mean error in a change of 0.70 eV, against a bar of 0.35 and 1.42 for predicting no change", "least_change_taken_as_resolved": "0.95 eV"}}}, "warnings": ["Nothing tests how far the two crystals would react in time, or whether this interface could be grown. Other faces, endings or oxygen contents can give very different values."], "substrate": {"formula": "GeAsSe", "space_group": "Pnna", "lattice_lengths_A": [5.091, 10.189, 11.843], "face": "(001)", "cells_in_the_ending": 1, "outer_planes_before_relaxing": "As₂Se₂, Ge₃ at 1.6 Å, Ge at 1.8 Å", "on_the_relaxed_bare_face": "each element's outermost atom lies at a depth of 0.0 Å for Se, 0.3 Å for As and 1.5 Å for Ge", "hse06_gap_eV": 2.28, "r2scan_rvv10_gap_without_spin_orbit_coupling_eV": 1.83, "spin_orbit_coupling_included": true, "bare_ionisation_energy_eV": 6.04, "bare_electron_affinity_eV": 3.76}, "film": {"formula": "Cs2PtC2", "space_group": "P-3m1", "lattice_lengths_A": [5.638, 5.638, 5.199], "face": "(11-20)", "cells_in_the_ending": 1, "outer_planes_before_relaxing": "Cs₂PtC₂, Cs₂PtC₂ at 2.8 Å", "on_the_relaxed_bare_face": "each element's outermost atom lies at a depth of 0.0 Å for Cs, 0.3 Å for C and 0.4 Å for Pt", "note": "The lattice lengths are the unstrained crystal's, and the bare levels the strained film's.", "hse06_gap_eV": 1.51, "r2scan_rvv10_gap_without_spin_orbit_coupling_eV": 1.31, "spin_orbit_coupling_included": true, "bare_ionisation_energy_eV": 2.65, "bare_electron_affinity_eV": 1.13}, "fit": "1 cell of Cs₂PtC₂(11-20) on 1 of GeAsSe(001), with [0001] along [100], in 51.9 Å² and 88 atoms; the film is strained by +4.3% and −2.1% in the plane and −1.9% along its normal", "values": {"valence_offset_eV": 1.28, "conduction_offset_eV": 0.51, "work_of_separation_J_per_m2": 0.52, "shortest_distance_across_A": 2.57, "interface_dipole_eV": -2.12, "alignment": "staggered (type II), with the lower conduction edge in GeAsSe and the higher valence edge in Cs₂PtC₂"}, "standard_errors": {}, "definitions": {"valence_offset_eV": "The film's valence edge less the substrate's.", "conduction_offset_eV": "The film's conduction edge less the substrate's.", "work_of_separation_J_per_m2": "The energy to part the interface into two relaxed slabs, with the film still strained.", "shortest_distance_across_A": "The shortest distance between an atom of the substrate and one of the film.", "interface_dipole_eV": "How far joining raises the film's levels against the substrate's, from where a common vacuum level puts them."}, "search": ["the learned potential PET-MAD, with D3's dispersion, relaxed 32 placings, and has a work of separation of 0.61 J/m² for this one", "GeAsSe ends, before relaxing and in one cell of its face, in As₂Se₂, Ge₃ at 1.6 Å, Ge at 1.8 Å", "Cs₂PtC₂ ends, before relaxing and in one cell of its face, in Cs₂PtC₂, Cs₂PtC₂ at 2.8 Å"], "other_endings": [], "bonding": "shortest distance across 2.57 Å (Pt–As, the film's atom first); contacts within 1.17 times their covalent radii and 0.7 Å of both atoms' shortest: Pt–As 1.9 per nm² at 2.57 Å, Cs–As 1.9 per nm² at 3.51 Å, Cs–Se 9.6 per nm² at 3.56–3.90 Å", "structure": {"cell_A": [[5.091, 0.0, 0.0], [0.0, 10.189, 0.0], [0.0, 0.0, 57.6]], "symbols": "Se Se As As Ge Ge Ge Ge As As Se Se Se Se As As Ge Ge Ge Ge As As Se Se Se Se As As Ge Ge Ge Ge As As Se Se Se Se As As Ge Ge Ge Ge As As Se Se Cs Cs Pt C C Cs Cs Pt C C Cs Cs Pt C C Cs Cs Pt C C Cs Cs Pt C C Cs Cs Pt C C Cs Cs Pt C C Cs Cs Pt C C", "substrate_atoms": 48, "positions_from_the_learned_potential_A": [[4.74, 1.58, 7.11], [2.9, 8.61, 7.11], [0.4, 5.96, 7.39], [2.15, 4.23, 7.39], [3.82, 10.19, 8.6], [1.52, 7.64, 8.79], [1.03, 2.56, 8.79], [3.82, 5.1, 8.99], [0.41, 9.31, 10.19], [2.15, 0.88, 10.19], [4.72, 3.49, 10.47], [2.92, 6.7, 10.47], [0.36, 6.69, 13.09], [2.18, 3.5, 13.09], [4.69, 0.87, 13.33], [2.95, 9.32, 13.33], [1.27, 5.09, 14.58], [3.6, 2.55, 14.75], [4.04, 7.64, 14.75], [1.27, 0.0, 14.93], [4.69, 4.22, 16.18], [2.95, 5.97, 16.18], [0.36, 8.6, 16.41], [2.18, 1.59, 16.41], [4.73, 1.59, 19.01], [2.91, 8.6, 19.01], [0.4, 5.97, 19.25], [2.15, 4.22, 19.25], [3.82, 0.0, 20.5], [1.5, 7.64, 20.67], [1.05, 2.55, 20.67], [3.82, 5.09, 20.85], [0.4, 9.32, 22.1], [2.15, 0.87, 22.1], [4.73, 3.5, 22.33], [2.91, 6.69, 22.33], [0.41, 6.72, 25.03], [2.13, 3.55, 24.98], [4.71, 0.9, 25.13], [2.99, 9.31, 25.15], [1.29, 5.13, 26.53], [3.64, 2.61, 26.53], [3.97, 7.58, 26.65], [1.3, 0.01, 26.7], [4.7, 4.2, 28.03], [2.92, 5.89, 28.3], [0.38, 8.65, 28.25], [2.3, 1.53, 28.24], [5.06, 7.63, 50.47], [3.6, 3.47, 50.49], [1.78, 0.47, 49.93], [4.95, 0.48, 49.93], [3.69, 0.44, 49.93], [0.29, 2.23, 47.36], [3.09, 8.82, 47.38], [1.76, 5.51, 47.82], [4.93, 5.54, 47.79], [3.67, 5.5, 47.79], [0.24, 7.21, 44.75], [3.09, 3.79, 44.75], [1.68, 0.41, 44.75], [4.86, 0.39, 44.75], [3.6, 0.42, 44.75], [0.24, 2.12, 41.99], [3.09, 8.88, 41.99], [1.68, 5.5, 41.99], [4.86, 5.49, 41.99], [3.6, 5.51, 41.99], [0.24, 7.21, 39.22], [3.09, 3.79, 39.22], [1.68, 0.41, 39.22], [4.86, 0.39, 39.22], [3.6, 0.42, 39.22], [0.24, 2.12, 36.46], [3.09, 8.88, 36.46], [1.68, 5.5, 36.46], [4.86, 5.49, 36.46], [3.6, 5.51, 36.46], [0.22, 7.25, 33.61], [3.03, 3.77, 33.73], [1.81, 0.41, 33.68], [4.99, 0.4, 33.69], [3.73, 0.41, 33.69], [5.06, 2.17, 30.82], [2.92, 8.85, 30.72], [2.57, 5.47, 30.8], [0.65, 5.45, 30.97], [4.49, 5.45, 31.02]], "relaxed_positions_A": [[4.74, 1.58, 7.11], [2.9, 8.61, 7.11], [0.4, 5.96, 7.39], [2.15, 4.23, 7.39], [3.82, 10.19, 8.6], [1.52, 7.64, 8.79], [1.03, 2.56, 8.79], [3.82, 5.1, 8.99], [0.41, 9.31, 10.19], [2.15, 0.88, 10.19], [4.72, 3.49, 10.47], [2.92, 6.7, 10.47], [0.36, 6.69, 13.09], [2.18, 3.5, 13.09], [4.69, 0.87, 13.33], [2.95, 9.32, 13.33], [1.27, 5.09, 14.58], [3.6, 2.55, 14.75], [4.04, 7.64, 14.75], [1.27, 0.0, 14.93], [4.69, 4.22, 16.18], [2.95, 5.97, 16.18], [0.36, 8.6, 16.41], [2.18, 1.59, 16.41], [4.73, 1.59, 19.01], [2.91, 8.6, 19.01], [0.4, 5.97, 19.25], [2.15, 4.22, 19.25], [3.82, 0.0, 20.5], [1.5, 7.64, 20.67], [1.05, 2.55, 20.67], [3.82, 5.09, 20.85], [0.4, 9.32, 22.1], [2.15, 0.87, 22.1], [4.73, 3.5, 22.33], [2.91, 6.69, 22.33], [0.47, 6.75, 24.99], [2.11, 3.54, 24.98], [4.72, 0.92, 25.15], [3.0, 9.35, 25.15], [1.33, 5.17, 26.53], [3.65, 2.63, 26.53], [3.96, 7.56, 26.59], [1.31, 0.01, 26.72], [4.71, 4.21, 28.03], [2.95, 5.9, 28.35], [0.38, 8.63, 28.22], [2.31, 1.55, 28.24], [5.05, 7.61, 50.44], [3.59, 3.46, 50.46], [1.77, 0.45, 49.9], [4.94, 0.46, 49.9], [3.69, 0.42, 49.9], [0.28, 2.21, 47.33], [3.08, 8.81, 47.36], [1.75, 5.49, 47.8], [4.92, 5.52, 47.76], [3.66, 5.48, 47.76], [0.23, 7.2, 44.73], [3.08, 3.77, 44.72], [1.67, 0.39, 44.73], [4.85, 0.37, 44.72], [3.59, 0.4, 44.72], [0.23, 2.1, 41.96], [3.08, 8.86, 41.96], [1.67, 5.48, 41.96], [4.85, 5.47, 41.96], [3.59, 5.49, 41.96], [0.23, 7.2, 39.2], [3.08, 3.77, 39.19], [1.67, 0.39, 39.2], [4.85, 0.37, 39.2], [3.59, 0.4, 39.2], [0.23, 2.1, 36.43], [3.08, 8.86, 36.43], [1.67, 5.48, 36.43], [4.85, 5.47, 36.43], [3.59, 5.49, 36.43], [0.24, 7.22, 33.65], [3.02, 3.72, 33.75], [1.73, 0.38, 33.64], [4.91, 0.37, 33.64], [3.65, 0.38, 33.64], [5.1, 2.2, 30.88], [2.95, 8.85, 30.77], [2.53, 5.44, 30.84], [0.62, 5.44, 30.96], [4.46, 5.44, 31.02]], "largest_force_eV_per_A": 0.018}, "notes_on_the_results": {"warnings": ["In the slab of Cs₂PtC₂, the elements' potentials have shifted from the bulk's by amounts that differ by 0.32 eV, and their mean places its edges."]}, "run_times": ["structure search with the learned potential PET-MAD and D3 (88 atoms): 172 s on 16 vCPUs (Intel Xeon).", "r²SCAN+rVV10 potentials and edges of a bulk crystal in our DFT code, 2 runs (5 to 24 atoms): 6 to 32 s each on 16 vCPUs (AMD EPYC, Intel Xeon).", "HSE06 band edges of a bulk crystal in our DFT code (24 atoms): 33 s on 60 vCPUs (Intel Xeon).", "HSE06 band edges of a bulk crystal in our DFT code (5 atoms): 8 s on 16 vCPUs (AMD EPYC).", "r²SCAN+rVV10 relaxation of a slab in our DFT code, 3 runs (40 to 88 atoms): 46 to 331 s each on 16 vCPUs (AMD EPYC, Intel Xeon).", "r²SCAN+rVV10 single point of a slab in our DFT code, 3 runs (40 to 88 atoms): 23 to 101 s each on 16 vCPUs (Intel Xeon)."]}